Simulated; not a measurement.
{"series": "Single impacts of an atom at 25 eV on Si₀.₅Ge₀.₅(100)-(2×1), with one Cl on each dimer atom, along the normal, aimed at point 1 of an evenly scattered sequence", "what_changes": "the projectile", "about": "These values are gathered from the members' own records, and the series may have further members that aren't given here. A pair of members is compared in the methods that have both. The methods disagree on it if two put it in opposite orders, each by more than any stated margin, and it's otherwise too close to tell if one is within that margin. Signs are counted likewise. A percentage is null where the mean size is within the margin. Agreement between methods doesn't show that they're right.", "quantities": [{"quantity": "the share of its energy that the projectile takes away, in %", "methods_and_checks": ["Each value is from one trajectory of a neutral atom into a slab at rest, by Born–Oppenheimer dynamics in VASP in the functional that is named. It hasn't been checked against measurements. The periodic cells are small, which can change what leaves and the damage. Such cells were tested against much larger ones with Ar, on a learned potential. Where either cell lost an atom off its top, both lost as many in about 70%. The counts of broken bonds differed by 28% of their mean. Bonds are judged by distance."], "members": [{"member": "H", "note": "In r²SCAN: The H goes right through the slab, and keeps 21.71 eV (86.9% of its energy). Nothing else leaves within 109 fs. No bond is left broken or new. Its own record lists a doubt."}, {"member": "F", "note": "In r²SCAN: The F hasn't left by the end, when it's 4.8 Å above the host's top, with 8.3 eV of kinetic energy. It's going up, with 0.9 eV along the normal. Nothing leaves within 128 fs. Loose when it was stopped, with its fate open: Cl (3.8 Å above the host's top, going up with 1.0 eV along the normal). The computing time ran out before the impact was over, so the slab wasn't relaxed. The run in r²SCAN was stopped early, at 128 fs. Its own record lists a doubt."}, {"member": "Ne", "note": "In r²SCAN: The Ne is reflected, and keeps 6.62 eV (26.5% of its energy). Knocked off the top: Cl. Once relaxed, the slab's remaining atoms are within 0.1 Å of their places, and no bond between them is broken or new.", "r²SCAN": 26.5}, {"member": "Ar", "note": "In r²SCAN: The Ar is reflected, and keeps 3.65 eV (14.6% of its energy). Nothing else leaves within 344 fs. Once relaxed, atoms of the slab that have moved by over 1 Å: 1 Ge and 2 Cl (the deepest began level with the host's top). The furthest move is 5.56 Å. Bonds between its remaining atoms that are broken: 2 Ge–Ge, 1 Ge–Si and 1 Ge–Cl. New ones: 5 Ge–Ge, 3 Ge–Si and 1 Si–Cl (2.05 to 2.88 Å). Its own record lists a doubt.", "r²SCAN": 14.6}, {"member": "Kr", "note": "In r²SCAN: The Kr is reflected, and keeps 0.99 eV (4.0% of its energy). Nothing else leaves within 583 fs. Once relaxed, atoms of the slab that have moved by over 1 Å: 1 Ge, 1 Si and 2 Cl (the deepest began 4.1 Å beneath the host's top). The furthest move is 4.16 Å. Bonds between its remaining atoms that are broken: 5 Ge–Si, 2 Ge–Ge and 1 Ge–Cl. New ones: 4 Ge–Si, 3 Ge–Ge and 1 Si–Cl (2.06 to 2.81 Å). Its own record lists a doubt.", "r²SCAN": 4.0, "PBEsol": 6.1, "RPBE": 5.9}, {"member": "Xe", "note": "In r²SCAN: The Xe is reflected, and keeps 1.99 eV (7.9% of its energy). Nothing else leaves within 715 fs. Once relaxed, atoms of the slab that have moved by over 1 Å: 1 Ge and 2 Cl (the deepest began level with the host's top). The furthest move is 5.56 Å. Bonds between its remaining atoms that are broken: 2 Ge–Ge, 1 Ge–Si and 1 Ge–Cl. New ones: 5 Ge–Ge, 2 Ge–Si and 1 Si–Cl (2.05 to 2.87 Å). Its own record lists a doubt.", "r²SCAN": 7.9}]}, {"quantity": "the projectile's greatest depth beneath the host's highest atom, in Å", "methods_and_checks": ["Each value is from one trajectory of a neutral atom into a slab at rest, by Born–Oppenheimer dynamics in VASP in the functional that is named. It hasn't been checked against measurements."], "members": [{"member": "H", "note": "It goes right through the slab. Its own record lists a doubt."}, {"member": "F", "note": "The run in r²SCAN was stopped early, at 128 fs. Its own record lists a doubt.", "r²SCAN": -2.53}, {"member": "Ne", "r²SCAN": -2.84}, {"member": "Ar", "note": "Its own record lists a doubt.", "r²SCAN": -2.91}, {"member": "Kr", "note": "Its own record lists a doubt.", "r²SCAN": -2.49, "PBEsol": -1.7, "RPBE": -2.52}, {"member": "Xe", "note": "Its own record lists a doubt.", "r²SCAN": -1.03}]}, {"quantity": "the greatest kinetic energy of any of the slab's atoms, in eV", "methods_and_checks": ["Each value is from one trajectory of a neutral atom into a slab at rest, by Born–Oppenheimer dynamics in VASP in the functional that is named. It hasn't been checked against measurements."], "members": [{"member": "H", "note": "Its own record lists a doubt.", "r²SCAN": 1.3}, {"member": "F", "note": "The run in r²SCAN was stopped early, at 128 fs. Its own record lists a doubt.", "r²SCAN": 12.11}, {"member": "Ne", "r²SCAN": 11.72}, {"member": "Ar", "note": "Its own record lists a doubt.", "r²SCAN": 14.75}, {"member": "Kr", "note": "Its own record lists a doubt.", "r²SCAN": 13.95, "PBEsol": 14.08, "RPBE": 14.13}, {"member": "Xe", "note": "Its own record lists a doubt.", "r²SCAN": 12.34}]}, {"quantity": "the potential energy at the step with the greatest force on the projectile, in eV", "methods_and_checks": ["Single points in VASP on structures from one r²SCAN trajectory for each member, counted from the slab at rest and the projectile far away. All the methods share those structures, and what an impact leaves is partly chance, so their agreement doesn't make a jump between members a trend. No such energy has been checked against a measurement."], "members": [{"member": "H", "note": "Its own record lists a doubt.", "r²SCAN": 12.61, "r²SCAN+rVV10": 12.58, "PBEsol": 12.45, "RPBE": 12.77}, {"member": "F", "note": "The run in r²SCAN was stopped early, at 128 fs. Its own record lists a doubt.", "r²SCAN": 13.46, "r²SCAN+rVV10": 13.39, "PBEsol": 12.74, "RPBE": 13.85}, {"member": "Ne", "r²SCAN": 14.16, "r²SCAN+rVV10": 14.09, "PBEsol": 13.57, "RPBE": 14.38}, {"member": "Ar", "note": "Its own record lists a doubt.", "r²SCAN": 12.61, "r²SCAN+rVV10": 12.51, "PBEsol": 11.86, "RPBE": 12.77}, {"member": "Kr", "note": "Its own record lists a doubt.", "r²SCAN": 9.25, "r²SCAN+rVV10": 9.13, "PBEsol": 8.59, "RPBE": 9.44}, {"member": "Xe", "note": "Its own record lists a doubt.", "r²SCAN": 9.03, "r²SCAN+rVV10": 8.86, "PBEsol": 8.34, "RPBE": 9.29}], "agreement": {"margin": 0.2, "all methods": {"on_each_member's_sign": {"agree": 6, "disagree": 0}, "on_each_pair's_order": {"agree": 13, "disagree": 0, "too_close_to_tell": 2}}, "r²SCAN+rVV10 against r²SCAN": {"on_each_member's_sign": {"agree": 6, "disagree": 0}, "on_each_pair's_order": {"agree": 14, "disagree": 0, "too_close_to_tell": 1}, "mean_difference": -0.0933, "mean_absolute_difference_as_percent_of_the_mean_size": 0.8, "mean_absolute_difference_in_changes_between_members_as_percent_of_their_mean_size": 2.3}, "PBEsol against r²SCAN": {"on_each_member's_sign": {"agree": 6, "disagree": 0}, "on_each_pair's_order": {"agree": 14, "disagree": 0, "too_close_to_tell": 1}, "mean_difference": -0.595, "mean_absolute_difference_as_percent_of_the_mean_size": 5.0, "mean_absolute_difference_in_changes_between_members_as_percent_of_their_mean_size": 8.8}, "RPBE against r²SCAN": {"on_each_member's_sign": {"agree": 6, "disagree": 0}, "on_each_pair's_order": {"agree": 13, "disagree": 0, "too_close_to_tell": 2}, "mean_difference": 0.23, "mean_absolute_difference_as_percent_of_the_mean_size": 1.9, "mean_absolute_difference_in_changes_between_members_as_percent_of_their_mean_size": 3.9}}}, {"quantity": "the lasting energy of the relaxed slab and of all that left it, in eV", "methods_and_checks": ["Single points in VASP on structures from one r²SCAN trajectory for each member, counted from the slab at rest and the projectile far away. All the methods share those structures, and what an impact leaves is partly chance, so their agreement doesn't make a jump between members a trend. No such energy has been checked against a measurement. The periodic cells are small, which can change what leaves and the damage. Such cells were tested against much larger ones with Ar, on a learned potential. Where either cell lost an atom off its top, both lost as many in about 70%. The counts of broken bonds differed by 28% of their mean. Bonds are judged by distance."], "members": [{"member": "H", "note": "No bond is left broken or new. Its own record lists a doubt."}, {"member": "F", "note": "The computing time ran out before the impact was over, so the slab wasn't relaxed. The run in r²SCAN was stopped early, at 128 fs. Its own record lists a doubt."}, {"member": "Ne", "note": "One k-point couples the damage to its periodic images, so each method's value includes +0.02 eV, by which a shifted 2×2 mesh changes r²SCAN's on the same structures.", "r²SCAN": 3.59, "r²SCAN+rVV10": 3.71, "PBEsol": 3.81, "RPBE": 3.37}, {"member": "Ar", "note": "One k-point couples the damage to its periodic images, so each method's value includes +0.09 eV, by which a shifted 2×2 mesh changes r²SCAN's on the same structures. Its own record lists a doubt.", "r²SCAN": 4.85, "r²SCAN+rVV10": 4.74, "PBEsol": 3.9, "RPBE": 4.39}, {"member": "Kr", "note": "One k-point couples the damage to its periodic images, so each method's value includes +0.38 eV, by which a shifted 2×2 mesh changes r²SCAN's on the same structures. Its own record lists a doubt.", "r²SCAN": 5.53, "r²SCAN+rVV10": 5.41, "PBEsol": 4.56, "RPBE": 5.12}, {"member": "Xe", "note": "One k-point couples the damage to its periodic images, so each method's value includes +0.08 eV, by which a shifted 2×2 mesh changes r²SCAN's on the same structures. Its own record lists a doubt.", "r²SCAN": 4.85, "r²SCAN+rVV10": 4.73, "PBEsol": 3.9, "RPBE": 4.39}], "agreement": {"margin": 0.3, "all methods": {"on_each_member's_sign": {"agree": 4, "disagree": 0}, "on_each_pair's_order": {"agree": 3, "disagree": 0, "too_close_to_tell": 3}}, "r²SCAN+rVV10 against r²SCAN": {"on_each_member's_sign": {"agree": 4, "disagree": 0}, "on_each_pair's_order": {"agree": 5, "disagree": 0, "too_close_to_tell": 1}, "mean_difference": -0.0575, "mean_absolute_difference_as_percent_of_the_mean_size": 2.5, "mean_absolute_difference_in_changes_between_members_as_percent_of_their_mean_size": 12.5}, "PBEsol against r²SCAN": {"on_each_member's_sign": {"agree": 4, "disagree": 0}, "on_each_pair's_order": {"agree": 3, "disagree": 0, "too_close_to_tell": 3}, "mean_difference": -0.662, "mean_absolute_difference_as_percent_of_the_mean_size": 16.4, "mean_absolute_difference_in_changes_between_members_as_percent_of_their_mean_size": 61.3}, "RPBE against r²SCAN": {"on_each_member's_sign": {"agree": 4, "disagree": 0}, "on_each_pair's_order": {"agree": 5, "disagree": 0, "too_close_to_tell": 1}, "mean_difference": -0.387, "mean_absolute_difference_as_percent_of_the_mean_size": 8.2, "mean_absolute_difference_in_changes_between_members_as_percent_of_their_mean_size": 13.2}}}]}